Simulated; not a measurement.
{"formula": "Sc3Rh2Ag", "space_group": "P4/mmm", "property": "Bader charges", "method": {"name": "r²SCAN, with Bader's analysis of the density", "program": "our DFT code", "known_error": "In our tests on over 100 crystals, our DFT code's and VASP's mean charges of an element differed by 0.01 e in the median, and by about 0.3 e at most, in perchlorates, where our DFT code's match a calculation with all the electrons."}, "notes": ["A Bader charge is not an oxidation state: in a salt it's usually smaller, and in an alloy it also counts how the atoms share the space.", "Our own script averages the atoms' charges, and gives any maximum of the density on a bond between two like atoms of a non-metal or metalloid to those atoms.", "Electrons between the atoms, as in an electride, count as an atom's unless the density has a maximum there."], "values": {"mean_charges_e": {"Sc": 1.56, "Rh": -1.73, "Ag": -1.22}, "mean_basin_volumes_Å3": {"Sc": 10.8, "Rh": 24.2, "Ag": 25.4}}, "structure": {"cell": {"a": 3.202, "c": 10.349}, "sites": [["Sc", "1a", 0, 0, 0], ["Sc", "2g", 0, 0, 0.3135], ["Rh", "2h", 0.5, 0.5, 0.1597], ["Ag", "1d", 0.5, 0.5, 0.5]], "relaxed_in": "r²SCAN", "starting_structure": "a guess, made by putting other elements into another crystal's structure, and relaxing or resizing it with learned potentials"}, "ground_state": {"method": "r²SCAN", "program": "our DFT code", "energy_above_hull_meV_per_atom": 4, "magnetic_order": "none"}, "run_times": {"this_property": ["Our DFT code, r²SCAN single point with Bader charges (6 atoms, 864 k-points): 14 s on 4 vCPUs (AMD EPYC)."]}}